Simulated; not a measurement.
{"formula": "Au2SiTe3", "space_group": "Cc", "property": "orbital make-up of the electronic states", "method": {"name": "r²SCAN+rVV10, with Löwdin's projections of the states", "program": "our DFT code", "known_error": "In our tests on 61 crystals, our DFT code and VASP agreed within 0.05 eV on a centre and 1 point on a share nine times in ten, but another choice of orbitals often changes a share by 10 to 60% of itself, and typically moves a centre by 0.1 eV, or by 0.3 for an early metal's d and 0.7 for a metal's p."}, "notes": ["Our DFT code projects the states on free atoms' orbitals, made orthogonal by Löwdin's method, and our own script averages over energy, so counts and shares are approximate.", "A shell's centre is the mean energy of the middle 80% of its filled states, over all its element's atoms, and its marks are the means around their 10% and 90% points. Its count includes its share of the bonds, so a formally empty shell has one too.", "Energies are from the valence-band top, and states are counted down to −12 eV, or −17 for Si 3p, Te 5s and Te 5p. A shell may have gaps between its marks, so its centre is a mean and needn't be a level. Weight in a distant band can pull a mark far out, and the centre too.", "The shares of the highest filled and the lowest empty state are means over any states that are degenerate with them. Those within 0.3 eV can differ, since a flatter band nearby can outweigh that state.", "The rest of the states lies in shells that aren't named, such as most elements' outer s, or in no orbital, as between the atoms. At the lowest empty state it is so large that the named shells are a poor description. Most metals' empty p shells aren't projected on, so their neighbours' counts and shares take in part of that weight.", "These states are calculated without spin–orbit coupling, which would split Au 5d and Te 5p.", "The remaining notes are on the crystal's structure and ground state.", "Without spin–orbit coupling, a narrow gap in r²SCAN+rVV10 of a compound of Sb, Te, Hg or Tl can be too wide as well as too narrow."], "caution": "The crystal's structure or ground state is in some doubt; see the notes after the results.", "structure": {"cell": {"a": 7.073, "b": 13.475, "c": 7.013, "beta": 91.75}, "sites": [["Au", "4a", 0, 0.1514, 0], ["Au", "4a", 0.1806, 0.2685, 0.7203], ["Si", "4a", 0.1431, 0.4278, 0.1469], ["Te", "4a", 0.4959, 0.438, 0.1656], ["Te", "4a", 0.4744, 0.0716, 0.317], ["Te", "4a", 0.5451, 0.2326, 0.8042]], "relaxed_in": "r²SCAN+rVV10", "starting_structure": "a guess, made by putting other elements into another crystal's structure, and relaxing or resizing it with learned potentials"}, "values": {"filled_shells": {"Au 5d": {"electrons_per_atom": 9.7, "centre_eV": -3.71, "lower_mark_eV": -5.1, "upper_mark_eV": -2.0}, "Si 3p": {"electrons_per_atom": 2.5, "centre_eV": null, "lower_mark_eV": null, "upper_mark_eV": -1.9}, "Te 5s": {"electrons_per_atom": 1.8, "centre_eV": -11.39, "lower_mark_eV": -13.0, "upper_mark_eV": -5.1}, "Te 5p": {"electrons_per_atom": 4.3, "centre_eV": -3.14, "lower_mark_eV": -6.2, "upper_mark_eV": -0.6}}, "shares_within_0.3_eV_of_the_valence_band_top_percent": {"Te 5p": 62, "Au 5d": 22, "Si 3p": 3, "Te 5s": 2, "the rest": 12}, "shares_within_0.3_eV_of_the_conduction_band_bottom_percent": {"Te 5p": 45, "Si 3p": 9, "Au 5d": 4, "Te 5s": 3, "the rest": 39}, "shares_of_the_highest_filled_state_percent": {"Te 5p": 67, "Au 5d": 20, "Si 3p": 2, "Te 5s": 2, "the rest": 9}, "shares_of_the_lowest_empty_state_percent": {"Te 5p": 37, "Si 3p": 11, "Te 5s": 6, "Au 5d": 6, "the rest": 40}}, "ground_state": {"method": "r²SCAN+rVV10", "program": "our DFT code", "energy_above_hull_meV_per_atom": 72, "magnetic_order": "none"}, "notes_on_the_results": {"notes": ["Part of Si 3p lies far down, among the s bands, which pull its lower mark down to −11.9 eV, and can pull its centre too, which comes out at −5.12 eV, so neither is given as a value.", "The remaining notes are on the crystal's structure and ground state.", "The crystal's relaxation moved far from the starting structure."]}, "run_times": {"this_property": ["Our DFT code, r²SCAN+rVV10 single point with density of states (12 atoms, 4×4×4 k-mesh, 648-point k-mesh for the density of states): 63 s on 16 vCPUs (AMD EPYC)."]}}